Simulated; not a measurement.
{"material": "Fm-3m CdO(100) on R-3c IrF₃(10-11)", "family": "junctions of semiconductors and insulators", "design": {"substrate": "IrF3", "film": "CdO", "fit": 1}, "method": "One abrupt interface between two stoichiometric slabs in vacuum, at 0 K, with the film strained to the substrate. Indices are on the axes of each space group's standard setting. Each crystal was relaxed beforehand in r²SCAN+rVV10 in VASP. The learned potential PET-MAD ranked its faces and endings, and with D3 chose the arrangement, and but for magnetic metals and some other magnets set the film's thinning and inner displacements and each slab's far face, which DFT holds as they are. r²SCAN+rVV10 in our DFT code (PAW, 480 eV, dipole correction) relaxed up to 6 Å on each side of the interface, and the same atoms of each slab alone, for up to three pairs of endings. The values are those of the pair with the highest work of separation less the cost of its two cuts, which is the potential's less what the bare slabs gain in DFT. Band edges are those of the unstrained bulk crystals in HSE06, plus any spin–orbit shift from r²SCAN in VASP, lined up by the atoms' potentials in each slab's middle, and followed to the interface along any field there.", "check_against_measurements": {"summary": "The valence offsets were compared with published measurements on 103 pairs, whatever face was measured, and the conduction offsets on 40, many of them derived from measured gaps. They were 0.91 and 0.93 eV off (root mean square). Half of the valence offsets were within 0.38 eV, but 19 missed by over 1 eV, and the worst by 3.9 eV. Sorted afterwards, those with a face that is said to be made neutral by a partly filled plane, or with a warning of a field, did no better than predicting no change, and those with a gap of over 6 eV were about 1.2 eV off. The work and the dipole are unchecked. About a fifth of the library was added after this comparison: most of its magnets, ordered alloys and semimetals, every crystal of over 24 atoms, and those with Pr, Nd or a noble gas.", "properties": {"valence offset": {"bar": "missed, with a mean error in a change of 0.92 eV, against a bar of 0.35 and 1.76 for predicting no change", "least_change_taken_as_resolved": "0.95 eV"}, "conduction offset": {"bar": "missed, with a mean error in a change of 0.70 eV, against a bar of 0.35 and 1.42 for predicting no change", "least_change_taken_as_resolved": "0.95 eV"}}}, "known_limit": "Our DFT code often warns that a k-mesh, which is shifted off Γ, lacks the crystal's symmetry. For 107 bulk crystals with that warning, the HSE06 gaps were within 0.1 eV of VASP's. Its effect on the slabs is untested.", "warnings": ["Nothing tests how far the two crystals would react in time, or whether this interface could be grown. Other faces, endings or oxygen contents can give very different values."], "caution": "Some of these results are doubtful; see the notes after them.", "substrate": {"formula": "IrF3", "space_group": "R-3c", "lattice_lengths_A": [4.888, 4.888, 13.604], "face": "(10-11)", "cells_in_the_ending": 2, "outer_planes_before_relaxing": "IrF₂, F₂ at 1.0 Å, Ir₂F₂ at 1.9 Å, F₂ at 2.3 Å", "on_the_relaxed_bare_face": "each element's outermost atom lies at a depth of 0.0 Å for F and 1.3 Å for Ir", "hse06_gap_eV": 3.23, "r2scan_rvv10_gap_without_spin_orbit_coupling_eV": 1.74, "spin_orbit_coupling_included": true, "bare_ionisation_energy_eV": 8.48, "bare_electron_affinity_eV": 5.25}, "film": {"formula": "CdO", "space_group": "Fm-3m", "lattice_lengths_A": [4.706, 4.706, 4.706], "face": "(100)", "cells_in_the_ending": 1, "outer_planes_before_relaxing": "CdO, CdO at 2.4 Å", "on_the_relaxed_bare_face": "each element's outermost atom lies at a depth of 0.0 Å for O and 0.0 Å for Cd", "note": "The lattice lengths are the unstrained crystal's, and the bare levels the strained film's.", "hse06_gap_eV": 0.88, "r2scan_rvv10_gap_without_spin_orbit_coupling_eV": 0.06, "spin_orbit_coupling_included": true, "bare_ionisation_energy_eV": 5.67, "bare_electron_affinity_eV": 4.79}, "fit": "4 cells of CdO(100) on 2 of IrF₃(10-11), with [001] along [1-210], in 46.4 Å² and 152 atoms; the film is strained by +3.9% and +0.9% in the plane and −2.0% along its normal", "values": {"valence_offset_eV": -0.54, "conduction_offset_eV": -2.9, "work_of_separation_J_per_m2": 1.53, "shortest_distance_across_A": 1.93, "interface_dipole_eV": -3.35, "alignment": "staggered (type II), with the lower conduction edge in CdO and the higher valence edge in IrF₃"}, "standard_errors": {"valence_offset_eV": 0.2, "conduction_offset_eV": 0.2, "interface_dipole_eV": 0.2}, "definitions": {"valence_offset_eV": "The film's valence edge less the substrate's.", "conduction_offset_eV": "The film's conduction edge less the substrate's.", "work_of_separation_J_per_m2": "The energy to part the interface into two relaxed slabs, with the film still strained.", "shortest_distance_across_A": "The shortest distance between an atom of the substrate and one of the film.", "interface_dipole_eV": "How far joining raises the film's levels against the substrate's, from where a common vacuum level puts them.", "standard_errors": "Rough allowances for tied endings, a field in a slab, charge in r²SCAN's bands or a semimetal's gap on the k-mesh. They aren't statistical, and leave out the method's own error."}, "search": ["the learned potential PET-MAD, with D3's dispersion, relaxed 32 placings, and has a work of separation of 1.36 J/m² for this one", "IrF₃(10-11) is made neutral by a partly filled outer plane, and ends, before relaxing and in 2 cells of its face, in IrF₂, F₂ at 1.0 Å, Ir₂F₂ at 1.9 Å, F₂ at 2.3 Å", "CdO ends, before relaxing and in one cell of its face, in CdO, CdO at 2.4 Å"], "other_endings": [], "bonding": "shortest distance across 1.93 Å (O–Ir, the film's atom first); contacts within 1.17 times their covalent radii and 0.7 Å of both atoms' shortest: O–Ir 4.3 per nm² at 1.93–1.94 Å, Cd–F 6.5 per nm² at 2.23–2.25 Å, Cd–Ir 4.3 per nm² at 2.60–2.63 Å", "structure": {"cell_A": [[4.888, 0.0, 0.0], [0.0, 9.498, 0.0], [0.0, 0.0, 56.0]], "symbols": "Ir F F F F F F Ir Ir F F F F F F Ir Ir F F F F F F Ir Ir F F F F F F Ir Ir F F F F F F Ir Ir F F F F F F Ir Ir F F F F F F Ir Ir F F F F F F Ir Ir F F F F F F Ir Cd O Cd O Cd O Cd O Cd O Cd O Cd O Cd O Cd O Cd O Cd O Cd O Cd O Cd O Cd O Cd O Cd O Cd O Cd O Cd O Cd O Cd O Cd O Cd O Cd O Cd O Cd O Cd O Cd O Cd O Cd O Cd O Cd O Cd O Cd O Cd O Cd O Cd O Cd O Cd O", "substrate_atoms": 72, "positions_from_the_learned_potential_A": [[0.39, 2.33, 8.71], [1.5, 0.59, 8.46], [3.88, 5.1, 8.33], [1.58, 3.02, 7.46], [3.3, 7.98, 8.93], [4.07, 1.02, 9.67], [1.37, 5.31, 9.33], [4.78, 4.27, 9.72], [2.49, 9.3, 10.0], [3.02, 3.44, 10.27], [0.91, 8.11, 10.31], [1.55, 1.19, 11.15], [4.14, 5.95, 10.99], [0.72, 3.77, 11.53], [3.31, 8.57, 11.68], [2.38, 2.75, 12.04], [0.04, 7.45, 12.01], [4.06, 1.67, 12.36], [1.69, 6.35, 12.32], [3.28, 4.25, 13.01], [0.88, 8.96, 13.06], [1.65, 2.07, 13.76], [4.1, 6.82, 13.76], [2.44, 5.72, 14.05], [4.89, 0.98, 14.05], [0.79, 4.63, 14.35], [3.23, 9.38, 14.35], [4.02, 2.48, 15.06], [1.58, 7.23, 15.06], [3.23, 5.07, 15.78], [0.79, 0.33, 15.78], [4.89, 3.98, 16.07], [2.44, 8.73, 16.07], [1.65, 2.88, 16.37], [4.1, 7.63, 16.37], [0.87, 5.48, 17.08], [3.31, 0.73, 17.08], [4.1, 3.33, 17.8], [1.65, 8.08, 17.8], [4.89, 6.98, 18.09], [2.44, 2.23, 18.09], [3.23, 5.89, 18.39], [0.79, 1.14, 18.39], [1.58, 3.74, 19.1], [4.02, 8.48, 19.1], [0.79, 6.33, 19.82], [3.23, 1.58, 19.82], [2.44, 5.24, 20.11], [4.89, 0.49, 20.11], [4.1, 4.14, 20.41], [1.65, 8.89, 20.41], [3.32, 6.74, 21.11], [0.86, 1.98, 21.14], [1.64, 4.57, 21.84], [4.11, 9.33, 21.84], [2.46, 8.23, 22.14], [4.87, 3.48, 22.14], [0.87, 7.1, 22.52], [3.24, 2.36, 22.47], [4.02, 5.0, 23.12], [1.61, 0.18, 23.2], [3.27, 7.61, 23.84], [0.75, 2.79, 23.83], [4.87, 6.47, 24.23], [2.43, 1.7, 24.21], [1.43, 5.26, 24.85], [3.94, 0.71, 24.81], [0.72, 7.84, 25.42], [3.13, 3.24, 25.24], [3.89, 5.86, 25.77], [1.62, 1.07, 25.85], [1.88, 4.19, 26.5], [2.92, 2.99, 48.52], [0.47, 2.99, 48.54], [0.48, 2.99, 46.24], [2.92, 2.99, 46.24], [2.92, 2.99, 43.95], [0.47, 2.99, 43.95], [0.47, 2.99, 41.65], [2.92, 2.99, 41.65], [2.92, 2.99, 39.34], [0.47, 2.99, 39.34], [0.47, 2.99, 37.03], [2.92, 2.99, 37.03], [2.92, 2.99, 34.73], [0.47, 2.99, 34.73], [0.47, 2.99, 32.42], [2.92, 2.99, 32.42], [2.85, 3.0, 30.14], [0.4, 3.03, 30.08], [0.15, 2.68, 27.79], [2.74, 3.01, 27.82], [2.92, 7.74, 48.52], [0.47, 7.74, 48.54], [0.48, 7.74, 46.24], [2.92, 7.74, 46.24], [2.92, 7.74, 43.95], [0.47, 7.74, 43.95], [0.47, 7.74, 41.65], [2.92, 7.74, 41.65], [2.92, 7.74, 39.34], [0.47, 7.74, 39.34], [0.47, 7.74, 37.03], [2.92, 7.74, 37.03], [2.92, 7.74, 34.73], [0.47, 7.74, 34.73], [0.47, 7.74, 32.42], [2.92, 7.74, 32.42], [2.93, 7.83, 30.17], [0.48, 7.63, 30.08], [0.61, 7.85, 27.67], [2.92, 7.85, 27.93], [0.48, 5.37, 48.52], [2.92, 5.37, 48.54], [2.92, 5.37, 46.24], [0.47, 5.37, 46.24], [0.47, 5.37, 43.95], [2.92, 5.37, 43.95], [2.92, 5.37, 41.65], [0.47, 5.37, 41.65], [0.47, 5.37, 39.34], [2.92, 5.37, 39.34], [2.92, 5.37, 37.03], [0.47, 5.37, 37.03], [0.47, 5.37, 34.73], [2.92, 5.37, 34.73], [2.92, 5.37, 32.42], [0.47, 5.37, 32.42], [0.61, 5.33, 30.14], [3.0, 5.34, 30.14], [3.41, 5.74, 28.0], [0.81, 5.29, 27.74], [0.48, 0.62, 48.52], [2.92, 0.62, 48.54], [2.92, 0.62, 46.24], [0.47, 0.62, 46.24], [0.47, 0.62, 43.95], [2.92, 0.62, 43.95], [2.92, 0.62, 41.65], [0.47, 0.62, 41.65], [0.47, 0.62, 39.34], [2.92, 0.62, 39.34], [2.92, 0.62, 37.03], [0.47, 0.62, 37.03], [0.47, 0.62, 34.73], [2.92, 0.62, 34.73], [2.92, 0.62, 32.42], [0.47, 0.62, 32.42], [0.45, 0.58, 30.18], [2.84, 0.69, 30.12], [2.87, 0.55, 27.68], [0.26, 0.54, 28.01]], "relaxed_positions_A": [[0.39, 2.33, 8.71], [1.5, 0.59, 8.46], [3.88, 5.1, 8.33], [1.58, 3.02, 7.46], [3.3, 7.98, 8.93], [4.07, 1.02, 9.67], [1.37, 5.31, 9.33], [4.78, 4.27, 9.72], [2.49, 9.3, 10.0], [3.02, 3.44, 10.27], [0.91, 8.11, 10.31], [1.55, 1.19, 11.15], [4.14, 5.95, 10.99], [0.72, 3.77, 11.53], [3.31, 8.57, 11.68], [2.38, 2.75, 12.04], [0.04, 7.45, 12.01], [4.06, 1.67, 12.36], [1.69, 6.35, 12.32], [3.28, 4.25, 13.01], [0.88, 8.96, 13.06], [1.65, 2.07, 13.76], [4.1, 6.82, 13.76], [2.44, 5.72, 14.05], [4.89, 0.98, 14.05], [0.79, 4.63, 14.35], [3.23, 9.38, 14.35], [4.02, 2.48, 15.06], [1.58, 7.23, 15.06], [3.23, 5.07, 15.78], [0.79, 0.33, 15.78], [4.89, 3.98, 16.07], [2.44, 8.73, 16.07], [1.65, 2.88, 16.37], [4.1, 7.63, 16.37], [0.87, 5.48, 17.08], [3.31, 0.73, 17.08], [4.1, 3.33, 17.8], [1.65, 8.08, 17.8], [4.89, 6.98, 18.09], [2.44, 2.23, 18.09], [3.23, 5.89, 18.39], [0.79, 1.14, 18.39], [1.58, 3.74, 19.1], [4.02, 8.48, 19.1], [0.79, 6.33, 19.82], [3.23, 1.58, 19.82], [2.44, 5.24, 20.11], [4.89, 0.49, 20.11], [4.1, 4.14, 20.41], [1.65, 8.89, 20.41], [3.32, 6.75, 21.1], [0.86, 1.97, 21.15], [1.64, 4.58, 21.84], [4.11, 9.34, 21.84], [2.46, 8.23, 22.14], [4.87, 3.48, 22.13], [0.85, 7.11, 22.5], [3.23, 2.37, 22.45], [4.01, 5.01, 23.11], [1.61, 0.17, 23.24], [3.27, 7.6, 23.85], [0.75, 2.8, 23.83], [4.87, 6.46, 24.23], [2.43, 1.71, 24.2], [1.49, 5.32, 24.85], [3.93, 0.71, 24.85], [0.73, 7.84, 25.41], [3.08, 3.3, 25.17], [3.93, 5.83, 25.8], [1.61, 1.11, 25.86], [1.9, 4.23, 26.53], [2.94, 3.01, 48.49], [0.49, 3.01, 48.51], [0.49, 3.0, 46.21], [2.93, 3.01, 46.2], [2.94, 3.01, 43.92], [0.49, 3.01, 43.92], [0.49, 3.01, 41.62], [2.94, 3.01, 41.62], [2.94, 3.01, 39.31], [0.49, 3.01, 39.31], [0.49, 3.01, 37.0], [2.94, 3.01, 37.0], [2.94, 3.01, 34.7], [0.49, 3.01, 34.7], [0.49, 3.01, 32.39], [2.94, 3.01, 32.39], [2.88, 3.0, 30.09], [0.43, 3.05, 30.04], [0.17, 2.65, 27.64], [2.76, 3.02, 27.78], [2.94, 7.76, 48.49], [0.49, 7.76, 48.51], [0.49, 7.75, 46.21], [2.93, 7.76, 46.2], [2.94, 7.76, 43.92], [0.49, 7.76, 43.92], [0.49, 7.76, 41.62], [2.94, 7.76, 41.62], [2.94, 7.76, 39.31], [0.49, 7.76, 39.31], [0.49, 7.76, 37.0], [2.94, 7.76, 37.0], [2.94, 7.76, 34.7], [0.49, 7.76, 34.7], [0.49, 7.76, 32.39], [2.94, 7.76, 32.39], [2.95, 7.85, 30.14], [0.49, 7.63, 30.06], [0.64, 7.87, 27.64], [2.93, 7.86, 27.92], [0.5, 5.38, 48.49], [2.93, 5.38, 48.51], [2.94, 5.38, 46.21], [0.49, 5.38, 46.2], [0.49, 5.38, 43.92], [2.94, 5.38, 43.92], [2.94, 5.38, 41.62], [0.49, 5.38, 41.62], [0.49, 5.38, 39.31], [2.94, 5.38, 39.31], [2.94, 5.38, 37.0], [0.49, 5.38, 37.0], [0.49, 5.38, 34.7], [2.94, 5.38, 34.7], [2.94, 5.38, 32.39], [0.49, 5.38, 32.39], [0.63, 5.34, 30.11], [3.01, 5.34, 30.12], [3.46, 5.76, 27.99], [0.9, 5.35, 27.73], [0.5, 0.63, 48.49], [2.93, 0.63, 48.51], [2.94, 0.63, 46.21], [0.49, 0.63, 46.2], [0.49, 0.63, 43.92], [2.94, 0.63, 43.92], [2.94, 0.63, 41.62], [0.49, 0.63, 41.62], [0.49, 0.63, 39.31], [2.94, 0.63, 39.31], [2.94, 0.63, 37.0], [0.49, 0.63, 37.0], [0.49, 0.63, 34.7], [2.94, 0.63, 34.7], [2.94, 0.63, 32.39], [0.49, 0.63, 32.39], [0.46, 0.62, 30.15], [2.85, 0.71, 30.1], [2.88, 0.54, 27.62], [0.25, 0.53, 28.0]], "largest_force_eV_per_A": 0.045}, "notes_on_the_results": {"warnings": ["Alone, the slab of IrF₃ has states deep in its gap, as a face that isn't fully reconstructed does. Its bare levels, the dipole and the work may therefore be far from a real surface's, and so may the line-up where the crystals hardly bond.", "r²SCAN all but closes CdO's gap, so its edges are less sure.", "In r²SCAN's narrower gaps the two crystals' bands overlap, so charge that passes between them may make the offsets too small.", "The crystals have begun to react or mix, and the values include that. These atoms have lost at least half of their shortest bonds to their own crystal, and are bonded to the other: 1 F of IrF₃ (from Ir to Cd).", "Alone, the slab of IrF₃ has rearranged, moving an atom of F by 1.7 Å. Its bare levels are that slab's, and the work is measured against it."]}, "run_times": ["structure search with the learned potential PET-MAD and D3 (152 atoms): 344 s on 16 vCPUs (AMD EPYC).", "r²SCAN+rVV10 potentials and edges of a bulk crystal in our DFT code, 2 runs (2 to 8 atoms): 5 to 6 s each on 16 vCPUs (AMD EPYC).", "HSE06 band edges of a bulk crystal in our DFT code, 2 runs (2 to 8 atoms): 5 to 9 s each on 16 vCPUs (AMD EPYC).", "r²SCAN+rVV10 relaxation of a slab in our DFT code, 3 runs (72 to 152 atoms): 66 to 438 s each on 16 vCPUs (AMD EPYC, Intel Xeon).", "r²SCAN+rVV10 single point of a slab in our DFT code, 3 runs (72 to 152 atoms): 66 to 267 s each on 16 vCPUs (Intel Xeon)."]}